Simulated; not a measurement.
{"series": "Wet etching by F⁻, with 3 further water molecules: Si–GeH₃, with H or GeH₃ on the centre", "what_changes": "the number of GeH₃ groups on the centre", "about": "These values are gathered from the members' own records, and the series may have further members that aren't given here. A pair of members is compared in the methods that have both. The methods disagree on it if two put it in opposite orders, each by more than any stated margin, and it's otherwise too close to tell if one is within that margin. Signs are counted likewise. A percentage is null where the mean size is within the margin. Agreement between methods doesn't show that they're right.", "quantities": [{"quantity": "the free-energy barrier at 25 °C, in kJ/mol, as the largest rise from the separate reactants, their complex or an intermediate", "methods_and_checks": ["Each cluster is a free molecule, whose name gives the bond that breaks after a dash, or as atoms 1 and 2 of its SMILES, and one step's rate isn't a film's etch rate. The functionals' values are def2-TZVPD single points by PySCF 2.15.1, in SMD water unless another continuum is named, on B3LYP-D4's structures, which a learned potential proposed, and with B3LYP-D4's vibrations. Any CCSD(T) is Psi4 1.11's DLPNO, with MP2's correction to the basis limit and ωB97M-V's solvation. The separate reactants are the cluster alone, and the etchant with its waters, each at 1 mol/L but for water, which is pure. Every method's barrier is along the path whose top is the lowest found by ωB97M-V, though it may start from a minimum beside that path, and every method's highest free energy is on that same path, which needn't be the lowest by the other methods. These calculations missed their check against measurements. ωB97M-V's barriers are 13 kJ/mol (17%) off on average for molecules in water, and order 49 of 53 clearly different pairs rightly, but its differences are about as far off as the measured ones are large. Against films' etch rates it's 27 kJ/mol (30%) off for Si, Ge and their compounds, and 44 (54%) too low for metals' oxides. It orders only 24 of 35 clear pairs of films rightly, and wrongly makes nitride faster than silica in dilute HF, and Ge slower than Si in H₂O₂."], "members": [{"member": "SiH₃–GeH₃", "note": "Associative.", "ωB97M-V": 71.6, "PBE0-D3(BJ)": 76.6, "r²SCAN-D4": 67.0, "LC-ωPBE-D3(BJ)": 89.3, "CCSD(T)": 78.6, "ωB97M-V in C-PCM": 59.9}, {"member": "SiH₂(GeH₃)–GeH₃", "note": "Associative.", "ωB97M-V": 77.5, "PBE0-D3(BJ)": 87.0, "r²SCAN-D4": 78.8, "LC-ωPBE-D3(BJ)": 101.3, "CCSD(T)": 89.4, "ωB97M-V in C-PCM": 69.3}, {"member": "SiH(GeH₃)₂–GeH₃", "note": "Associative.", "ωB97M-V": 93.3, "PBE0-D3(BJ)": 103.9, "r²SCAN-D4": 89.1, "LC-ωPBE-D3(BJ)": 112.6, "ωB97M-V in C-PCM": 84.4}, {"member": "Si(GeH₃)₃–GeH₃", "note": "Associative.", "ωB97M-V": 104.7, "PBE0-D3(BJ)": 119.5, "r²SCAN-D4": 102.4, "LC-ωPBE-D3(BJ)": 125.3, "ωB97M-V in C-PCM": 93.9}], "agreement": {"margin": 4.0, "all methods": {"on_each_member's_sign": {"agree": 4, "disagree": 0}, "on_each_pair's_order": {"agree": 6, "disagree": 0}}, "PBE0-D3(BJ) against ωB97M-V": {"on_each_member's_sign": {"agree": 4, "disagree": 0}, "on_each_pair's_order": {"agree": 6, "disagree": 0}, "mean_difference": 9.98, "mean_absolute_difference_as_percent_of_the_mean_size": 11.5, "mean_absolute_difference_in_changes_between_members_as_percent_of_their_mean_size": 26.5}, "r²SCAN-D4 against ωB97M-V": {"on_each_member's_sign": {"agree": 4, "disagree": 0}, "on_each_pair's_order": {"agree": 6, "disagree": 0}, "mean_difference": -2.45, "mean_absolute_difference_as_percent_of_the_mean_size": 3.6, "mean_absolute_difference_in_changes_between_members_as_percent_of_their_mean_size": 17.0}, "LC-ωPBE-D3(BJ) against ωB97M-V": {"on_each_member's_sign": {"agree": 4, "disagree": 0}, "on_each_pair's_order": {"agree": 6, "disagree": 0}, "mean_difference": 20.3, "mean_absolute_difference_as_percent_of_the_mean_size": 23.5, "mean_absolute_difference_in_changes_between_members_as_percent_of_their_mean_size": 17.0}, "ωB97M-V in C-PCM against ωB97M-V": {"on_each_member's_sign": {"agree": 4, "disagree": 0}, "on_each_pair's_order": {"agree": 6, "disagree": 0}, "mean_difference": -9.9, "mean_absolute_difference_as_percent_of_the_mean_size": 11.4, "mean_absolute_difference_in_changes_between_members_as_percent_of_their_mean_size": 10.8}, "CCSD(T) against ωB97M-V": {"on_each_member's_sign": {"agree": 2, "disagree": 0}, "on_each_pair's_order": {"agree": 1, "disagree": 0}, "mean_difference": 9.45, "mean_absolute_difference_as_percent_of_the_mean_size": 12.7, "mean_absolute_difference_in_changes_between_members_as_percent_of_their_mean_size": 83.1}}}, {"quantity": "the path's highest free energy above the separate reactants at 25 °C, in kJ/mol", "methods_and_checks": ["Each cluster is a free molecule, whose name gives the bond that breaks after a dash, or as atoms 1 and 2 of its SMILES, and one step's rate isn't a film's etch rate. The functionals' values are def2-TZVPD single points by PySCF 2.15.1, in SMD water unless another continuum is named, on B3LYP-D4's structures, which a learned potential proposed, and with B3LYP-D4's vibrations. Any CCSD(T) is Psi4 1.11's DLPNO, with MP2's correction to the basis limit and ωB97M-V's solvation. The separate reactants are the cluster alone, and the etchant with its waters, each at 1 mol/L but for water, which is pure. Every method's barrier is along the path whose top is the lowest found by ωB97M-V, though it may start from a minimum beside that path, and every method's highest free energy is on that same path, which needn't be the lowest by the other methods. These calculations missed their check against measurements. ωB97M-V's barriers are 13 kJ/mol (17%) off on average for molecules in water, and order 49 of 53 clearly different pairs rightly, but its differences are about as far off as the measured ones are large. Against films' etch rates it's 27 kJ/mol (30%) off for Si, Ge and their compounds, and 44 (54%) too low for metals' oxides. It orders only 24 of 35 clear pairs of films rightly, and wrongly makes nitride faster than silica in dilute HF, and Ge slower than Si in H₂O₂."], "members": [{"member": "SiH₃–GeH₃", "ωB97M-V": 71.6, "PBE0-D3(BJ)": 76.6, "r²SCAN-D4": 67.0, "LC-ωPBE-D3(BJ)": 89.3, "CCSD(T)": 78.6, "ωB97M-V in C-PCM": 59.9}, {"member": "SiH₂(GeH₃)–GeH₃", "ωB97M-V": 77.5, "PBE0-D3(BJ)": 87.0, "r²SCAN-D4": 78.8, "LC-ωPBE-D3(BJ)": 101.3, "CCSD(T)": 89.4, "ωB97M-V in C-PCM": 69.3}, {"member": "SiH(GeH₃)₂–GeH₃", "ωB97M-V": 93.3, "PBE0-D3(BJ)": 103.9, "r²SCAN-D4": 89.1, "LC-ωPBE-D3(BJ)": 112.6, "ωB97M-V in C-PCM": 84.4}, {"member": "Si(GeH₃)₃–GeH₃", "ωB97M-V": 104.7, "PBE0-D3(BJ)": 119.5, "r²SCAN-D4": 102.4, "LC-ωPBE-D3(BJ)": 125.3, "ωB97M-V in C-PCM": 93.9}], "agreement": {"margin": 4.0, "all methods": {"on_each_member's_sign": {"agree": 4, "disagree": 0}, "on_each_pair's_order": {"agree": 6, "disagree": 0}}, "PBE0-D3(BJ) against ωB97M-V": {"on_each_member's_sign": {"agree": 4, "disagree": 0}, "on_each_pair's_order": {"agree": 6, "disagree": 0}, "mean_difference": 9.98, "mean_absolute_difference_as_percent_of_the_mean_size": 11.5, "mean_absolute_difference_in_changes_between_members_as_percent_of_their_mean_size": 26.5}, "r²SCAN-D4 against ωB97M-V": {"on_each_member's_sign": {"agree": 4, "disagree": 0}, "on_each_pair's_order": {"agree": 6, "disagree": 0}, "mean_difference": -2.45, "mean_absolute_difference_as_percent_of_the_mean_size": 3.6, "mean_absolute_difference_in_changes_between_members_as_percent_of_their_mean_size": 17.0}, "LC-ωPBE-D3(BJ) against ωB97M-V": {"on_each_member's_sign": {"agree": 4, "disagree": 0}, "on_each_pair's_order": {"agree": 6, "disagree": 0}, "mean_difference": 20.3, "mean_absolute_difference_as_percent_of_the_mean_size": 23.5, "mean_absolute_difference_in_changes_between_members_as_percent_of_their_mean_size": 17.0}, "ωB97M-V in C-PCM against ωB97M-V": {"on_each_member's_sign": {"agree": 4, "disagree": 0}, "on_each_pair's_order": {"agree": 6, "disagree": 0}, "mean_difference": -9.9, "mean_absolute_difference_as_percent_of_the_mean_size": 11.4, "mean_absolute_difference_in_changes_between_members_as_percent_of_their_mean_size": 10.8}, "CCSD(T) against ωB97M-V": {"on_each_member's_sign": {"agree": 2, "disagree": 0}, "on_each_pair's_order": {"agree": 1, "disagree": 0}, "mean_difference": 9.45, "mean_absolute_difference_as_percent_of_the_mean_size": 12.7, "mean_absolute_difference_in_changes_between_members_as_percent_of_their_mean_size": 83.1}}}]}